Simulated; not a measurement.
{"series": "Substitutional S at the 1/2⟨111⟩ screw dislocation in bcc elements", "what_changes": "the host", "about": "These values are gathered from the members' own records, and the series may have further members that aren't given here. A pair of members is compared in the methods that have both. The methods disagree on it if two put it in opposite orders, each by more than any stated margin, and it's otherwise too close to tell if one is within that margin. Signs are counted likewise. A percentage is null where the mean size is within the margin. Agreement between methods doesn't show that they're right.", "quantities": [{"quantity": "the binding energy at the best place found, in eV (positive for attraction)", "methods_and_checks": ["Plane-wave PAW DFT, on periodic arrays of dislocations 1 to 4 nm apart. PBEsol relaxed the structures, or RPBE those of Fe, Co and Ni, and the other methods are single points. This kind of calculation narrowly missed its check against measurements. r²SCAN gave 9 of 13 bindings within a factor of 1.5 (median error 18%), while H in Al, N in Fe, O in Ta and Ag in Al were 36 to 70% too weak. Differences between like cases had 13 of 16 signs right, but a median error of 53%, where 50% was allowed. That covers only the hosts Al, Fe, Ni, Cu, Ag, Ta and W."], "members": [{"member": "Fe", "note": "Its record lists doubts.", "RPBE": 0.53}, {"member": "Nb", "PBEsol": 0.86, "r²SCAN": 0.9, "RPBE": 0.86}, {"member": "Mo", "PBEsol": 1.04, "r²SCAN": 1.26, "RPBE": 1.08}, {"member": "Ta", "PBEsol": 0.99, "r²SCAN": 1.03, "RPBE": 0.87}, {"member": "W", "PBEsol": 1.15, "r²SCAN": 1.35, "RPBE": 1.12}]}]}